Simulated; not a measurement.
{"series": "Paramagnetic pairs with Hf on a site of Si in α-quartz SiO₂, at the charge +2", "what_changes": "its partner (a small v is a vacancy)", "about": "These values are gathered from the members' own records, and the series may have further members that aren't given here. A pair of members is compared in the methods that have both. The methods disagree on it if two put it in opposite orders, each by more than any stated margin, and it's otherwise too close to tell if one is within that margin. Signs are counted likewise. A percentage is null where the mean size is within the margin. Agreement between methods doesn't show that they're right.", "quantities": [{"quantity": "the principal hyperfine coupling of ¹⁷O, for the shell and along the axis where it's largest in HSE06, in MHz", "methods_and_checks": ["These are calculated by DFT in VASP, in HSE06, a dielectric-dependent PBE0, r²SCAN and PBEsol, all at HSE06's static structure, with no spin–orbit coupling. Even in the hybrids, a small isotropic part can be off by tens of per cent or more for that reason, as each record's tests on radicals show. Each cell has one k-point. For the same spin density a coupling goes as 1/S. Against measured couplings, HSE06's median error in size was 7% for nuclei other than transition-metal guests' own, which passed our check, and 39% for those, which missed it: d³ and d⁵ ions were too small, and the d⁷ and d⁸ ions of Co, Ni and Cu too large."], "members": [{"member": "Cu_i, S = 1/2", "note": "the PAW file's error in its metal's a is large", "HSE06": -54.3, "DD-PBE0": -48.4, "r²SCAN": -62.3, "PBEsol": -55.6}, {"member": "N_O, S = 1/2", "HSE06": -139.0, "DD-PBE0": -148.0, "r²SCAN": -150.0, "PBEsol": -117.0}, {"member": "O_i, S = 1", "HSE06": -104.0, "DD-PBE0": -126.0, "PBEsol": -66.7}]}, {"quantity": "the principal hyperfine coupling of ²⁹Si, for the shell and along the axis where it's largest in HSE06, in MHz", "methods_and_checks": ["These are calculated by DFT in VASP, in HSE06, a dielectric-dependent PBE0, r²SCAN and PBEsol, all at HSE06's static structure, with no spin–orbit coupling. Even in the hybrids, a small isotropic part can be off by tens of per cent or more for that reason, as each record's tests on radicals show. Each cell has one k-point. For the same spin density a coupling goes as 1/S. Against measured couplings, HSE06's median error in size was 7% for nuclei other than transition-metal guests' own, which passed our check, and 39% for those, which missed it: d³ and d⁵ ions were too small, and the d⁷ and d⁸ ions of Co, Ni and Cu too large."], "members": [{"member": "Cu_i, S = 1/2", "note": "the PAW file's error in its metal's a is large", "HSE06": 4.07, "DD-PBE0": 3.46, "r²SCAN": 5.27, "PBEsol": 5.36}, {"member": "N_O, S = 1/2", "HSE06": 17.7, "DD-PBE0": 22.1, "r²SCAN": 19.5, "PBEsol": 12.7}, {"member": "O_i, S = 1", "HSE06": -18.1, "DD-PBE0": -16.2, "r²SCAN": -19.5, "PBEsol": -23.1}], "agreement": {"margin": 1.0, "all methods": {"on_each_member's_sign": {"agree": 3, "disagree": 0}, "on_each_pair's_order": {"agree": 3, "disagree": 0}}, "DD-PBE0 against HSE06": {"on_each_member's_sign": {"agree": 3, "disagree": 0}, "on_each_pair's_order": {"agree": 3, "disagree": 0}, "mean_difference": 1.9, "mean_absolute_difference_as_percent_of_the_mean_size": 17.3, "mean_absolute_difference_in_changes_between_members_as_percent_of_their_mean_size": 14.0}, "r²SCAN against HSE06": {"on_each_member's_sign": {"agree": 3, "disagree": 0}, "on_each_pair's_order": {"agree": 3, "disagree": 0}, "mean_difference": 0.533, "mean_absolute_difference_as_percent_of_the_mean_size": 11.0, "mean_absolute_difference_in_changes_between_members_as_percent_of_their_mean_size": 8.9}, "PBEsol against HSE06": {"on_each_member's_sign": {"agree": 3, "disagree": 0}, "on_each_pair's_order": {"agree": 3, "disagree": 0}, "mean_difference": -2.9, "mean_absolute_difference_as_percent_of_the_mean_size": 28.3, "mean_absolute_difference_in_changes_between_members_as_percent_of_their_mean_size": 17.6}}}]}